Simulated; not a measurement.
{"film": "amorphous InGaZnO₄ (cooled at 270 K/ps)", "defect": "an added H₂ molecule", "series": "H₂ molecules in amorphous InGaZnO₄ (cooled at 270 K/ps), from site to site", "method": "Plane-wave PAW DFT in our DFT code, at the one k-point (¼, ¼, ¼) and at the film's own fixed lattice. r²SCAN found the structures, with the middle of a smooth cutoff at 330 eV in the searches and then at 540 eV. HSE06, DD-PBE0 and HISS are single points at those structures, at 510 eV. DD-PBE0 has 1/ε∞ = 0.279 of exact exchange, by the film's calculated ε∞, and HISS is a double range-separated hybrid. An even number of electrons was relaxed without spin, and then tested for a lower magnetic state in r²SCAN, but in the hybrids only at saddles with a narrow gap. \"HSE06, relaxed\" is no single point, but has each structure converged again in HSE06. At each charge DFT relaxed starting structures about the site, and for a full shell that stayed there a learned potential proposed more. The lowest form at the site was taken, which needn't be the lowest in the cell. Where hops were searched, it then settled, step by step, into any lower minimum that it reaches with its electrons kept, either over less than 0.2 eV or, if that minimum is no hop away, by a way no higher than its lowest hop. Values are for the settled form unless they say otherwise. Only intact H₂ was searched, and a split pair may lie lower. Its turning is treated as a harmonic vibration, which is crude in a wide void. A hop moves an O or H by over 1.5 Å to another site, or changes what an H is bonded to. It keeps any trapped electrons at every minimum and saddle on its way, and in r²SCAN has a barrier back of at least 0.15 eV. Its barrier is r²SCAN's highest saddle over the start, with no zero-point energy or correction for images. Where it has several, those within 0.1 eV of that one were tested too, and some lower ones, as where its prefactor is large. Its rate adds the waiting time over any of them that lengthens the wait by a quarter or more in some method. An untested one may still be the slowest. A rate is along that one way, and counts no time in any minimum but the start. A hop's end may fall further. A single hop may be undone, so these aren't the activation energies of diffusion. Climbing-image nudged elastic bands (NEBs) ran towards the likeliest neighbouring minima. A saddle was sought at each hump, and any that converged was relaxed down both sides, until saddles, or NEBs with no hump, joined the two ends, or a few rounds had run. The lowest hops found are given, with each sort of end in turn. Rates are from harmonic transition-state theory with quantum modes and no thermal expansion, times Skodje and Truhlar's tunnelling factor for a parabolic barrier. A prefactor is one saddle's rate divided by exp(−barrier/kT), so it includes the zero-point energy, which the barrier leaves out. Every method's rate has r²SCAN's prefactor, in which any other mode within 15 cm⁻¹ of zero counts as 15. The modes are the whole cell's, at the lower cutoff. Structures and charges are r²SCAN's. In, Ga and Zn count as bonded to O within 2.65, 2.35 and 2.5 Å, and to H within 2.45, 2.2 and 2.25. A bond to O is broken or made if it passes that by 0.15 Å on both sides. Coordinates are in Å from the O, the vacant site, the H or the middle of two H.", "film's_making": "The film is modelled by 8 cubic, periodic and stoichiometric cells of 168 atoms, with no surface and no hydrogen of their own. A learned potential cooled each from a melt, at 270 K/ps from 1,900 to 700 K, at no pressure. r²SCAN relaxed the cells to zero pressure, though a cube keeps a shear stress of about 1 GPa, and aged them: it put a vacancy (neutral, and +2) or a proton at each O, or a hydride beside each metal atom, relaxed, undid that and relaxed again, and kept any form that was over 0.04 eV lower with no O–O or metal–metal bond. A wider search can still find lower ones. A sputtered or ALD film isn't made so, and its structure may differ.", "known_errors": "At 34 sites r²SCAN's search was repeated with twice the effort and another seed. Of their 50 lowest barriers, 37 stayed within 0.05 eV. The rest moved by a median of 24%, and three several-fold, mostly as the defect began in another form. At the full cutoff and with opposite finite differences, 12 hops' r²SCAN prefactors moved by 0.08 of a decade (root mean square; 20%), but the harmonic approximation itself wasn't tested. Converged again in cells eight times as large, in r²SCAN at the lower cutoff, 61 barriers moved by 0.10 eV (root mean square; 12% of their mean), and most where the defect rearranges the film widely. Nine more had saddles whose filled level lay over r²SCAN's conduction edge or within 0.3 eV of it, and at least four of those ionised. Even with their electrons kept at the defect, the nine fell by 25% on average (17% in HSE06 at those structures), and two by over 75%. At the same structures, 31 r²SCAN barriers differed in VASP by 0.05 eV (root mean square; 6%). Against the RPA at the same structures, 36 barriers of defects with H were on average 12% lower in r²SCAN, and 7 to 8% in HSE06 and DD-PBE0, while HISS's scattered by 12%. For 24 of bare vacancies, the root mean square difference was 5% in HSE06 and DD-PBE0, 10% in r²SCAN and 14% in HISS.", "lab_check": "We found no measured barrier or rate that is known to be this defect's, so these values are unchecked. Models of films' anneals and transistors' drift that were built on like calculations have missed their tests against measurements.", "cell": {"atoms": "In24 Ga24 Zn24 O96", "side_Å": 13.01, "film's_density_g/cm³": 5.75}, "site": "cell 3, site 101, an O that was chosen beside its cell's widest void", "charges": [{"charge": "0", "start": {"hydrogen_is": "H₂", "hydrogen": [{"nearest_O_Å": 2.901, "other_H_Å": 0.749, "Bader_charge_e": -0.02}, {"nearest_O_Å": 2.477, "other_H_Å": 0.749, "Bader_charge_e": 0.01}]}, "search": "33 relaxations at neighbouring places, 35 NEBs and 34 saddles", "hops": [{"hop": "from H₂ to one H on metal and a hydroxyl", "saddles_on_the_way": 1, "H_moves_Å": [0.92, 1.61], "film's_change": {"furthest_move": "Zn by 0.69 Å", "move_over_0.5_Å": "1 Zn and 1 In", "bonds_broken": "1 In–O and 1 Zn–O", "bonds_made": "1 Zn–O"}, "saddle": {"its_unstable_mode_moves_most": "H", "hydrogen": [{"nearest_O_Å": 2.267, "its_metals": "In at 2.10 Å (5 O)", "other_H_Å": 0.918, "Bader_charge_e": -0.35}, {"nearest_O_Å": 1.363, "next_O_Å": 2.67, "between_those_O_Å": 3.35, "nearest_O's_metals": "Zn at 1.92 Å (4 O), Zn at 1.98 Å (4 O), In at 2.10 Å (5 O)", "its_metals": "In at 2.41 Å (5 O), In at 2.42 Å (5 O)", "other_H_Å": 0.918, "Bader_charge_e": 0.33}], "atoms_within_3.5_Å_of_the_moving_H_xyz": "H 0.00 0.00 0.00; H -0.44 0.26 0.76; O 0.37 -0.33 -1.27; In -1.14 0.99 -1.88; In -1.88 -1.26 0.86; O -0.01 -2.23 1.46; O -2.49 -0.48 -1.02; Zn 1.38 -1.96 -1.37; Zn 1.69 0.84 -2.17; O 0.42 2.31 -2.06; O 2.67 -1.72 0.06; Ga 1.82 -2.10 1.64; O 3.04 1.07 -0.84", "imaginary_wavenumber_cm⁻¹": 744}, "end": {"hydrogen_is": "one H on metal and a hydroxyl", "hydrogen": [{"nearest_O_Å": 2.72, "its_metals": "In at 1.80 Å (4 O)", "other_H_Å": 2.013, "Bader_charge_e": -0.43}, {"nearest_O_Å": 0.971, "next_O_Å": 2.57, "between_those_O_Å": 2.88, "nearest_O's_metals": "Zn at 2.03 Å (4 O), Zn at 2.04 Å (4 O), In at 2.20 Å (5 O)", "other_H_Å": 2.013, "Bader_charge_e": 0.58}]}, "end_over_the_start_eV": {"r²SCAN": -0.15, "HSE06": -0.25, "DD-PBE0": -0.27, "HISS": -0.29, "HSE06, relaxed": -0.25}, "barrier_eV": {"r²SCAN": 0.41, "HSE06": 0.42, "DD-PBE0": 0.43, "HISS": 0.46, "HSE06, relaxed": 0.42}, "barrier's_range_across_methods": {"eV": 0.05, "percent_of_their_mean": 12}, "zero-point_change_eV": 0.03, "rates": {"100 °C": {"prefactor_THz": 0.35, "log10_of_the_rate_per_second": {"r²SCAN": 6.0, "HSE06": 5.8, "DD-PBE0": 5.8, "HISS": 5.4, "HSE06, relaxed": 5.8}, "range_in_decades": 0.7, "H's_rate_over_D's": 2.1}, "250 °C": {"prefactor_THz": 0.23, "log10_of_the_rate_per_second": {"r²SCAN": 7.4, "HSE06": 7.3, "DD-PBE0": 7.3, "HISS": 7.0, "HSE06, relaxed": 7.3}, "range_in_decades": 0.5, "H's_rate_over_D's": 2.0}, "400 °C": {"prefactor_THz": 0.17, "log10_of_the_rate_per_second": {"r²SCAN": 8.2, "HSE06": 8.1, "DD-PBE0": 8.1, "HISS": 7.8, "HSE06, relaxed": 8.1}, "range_in_decades": 0.4, "H's_rate_over_D's": 1.9}}}, {"hop": "from H₂ to one H on metal and a hydroxyl", "saddles_on_the_way": 1, "H_moves_Å": [1.69, 2.45], "film's_change": {"furthest_move": "Zn by 0.72 Å", "move_over_0.5_Å": "1 Zn, 2 O and 1 In", "bonds_broken": "1 In–O and 1 Zn–O", "bonds_made": "1 In–O and 1 Zn–O"}, "saddle": {"its_unstable_mode_moves_most": "H", "hydrogen": [{"nearest_O_Å": 2.319, "its_metals": "In at 2.06 Å (5 O)", "other_H_Å": 0.859, "Bader_charge_e": -0.3}, {"nearest_O_Å": 1.462, "its_metals": "In at 2.24 Å (5 O)", "other_H_Å": 0.859, "Bader_charge_e": 0.3}], "atoms_within_3.5_Å_of_the_moving_H_xyz": "H 0.00 0.00 0.00; H -0.43 0.73 -0.16; O 0.66 -1.28 0.26; In -2.13 -0.35 -0.62; Ga 2.48 -1.21 0.27; O -2.08 -1.50 1.11; In -0.57 -2.94 0.52; O 0.82 0.55 -2.95; O -2.17 0.59 -2.46; O -1.78 -2.36 -1.63; Zn 1.80 -1.01 -2.73; O -3.20 1.35 -0.05; Zn -1.87 -0.63 2.87; O 0.99 2.07 2.63", "imaginary_wavenumber_cm⁻¹": 519}, "end": {"hydrogen_is": "one H on metal and a hydroxyl", "hydrogen": [{"nearest_O_Å": 2.412, "its_metals": "In at 1.79 Å (5 O)", "other_H_Å": 1.423, "Bader_charge_e": -0.43}, {"nearest_O_Å": 0.995, "next_O_Å": 2.81, "between_those_O_Å": 2.98, "nearest_O's_metals": "Ga at 1.88 Å (4 O), In at 2.18 Å (6 O)", "other_H_Å": 1.423, "Bader_charge_e": 0.57}]}, "end_over_the_start_eV": {"r²SCAN": 0.23, "HSE06": 0.16, "DD-PBE0": 0.13, "HISS": 0.09, "HSE06, relaxed": 0.16}, "barrier_eV": {"r²SCAN": 0.68, "HSE06": 0.69, "DD-PBE0": 0.67, "HISS": 0.67, "HSE06, relaxed": 0.69}, "barrier's_range_across_methods": {"eV": 0.02, "percent_of_their_mean": 3}, "zero-point_change_eV": 0.06, "rates": {"100 °C": {"prefactor_THz": 0.3, "log10_of_the_rate_per_second": {"r²SCAN": 2.3, "HSE06": 2.2, "DD-PBE0": 2.4, "HISS": 2.5, "HSE06, relaxed": 2.2}, "range_in_decades": 0.3, "H's_rate_over_D's": 1.6}, "250 °C": {"prefactor_THz": 0.29, "log10_of_the_rate_per_second": {"r²SCAN": 4.9, "HSE06": 4.8, "DD-PBE0": 5.0, "HISS": 5.0, "HSE06, relaxed": 4.8}, "range_in_decades": 0.2, "H's_rate_over_D's": 1.7}, "400 °C": {"prefactor_THz": 0.26, "log10_of_the_rate_per_second": {"r²SCAN": 6.3, "HSE06": 6.3, "DD-PBE0": 6.4, "HISS": 6.4, "HSE06, relaxed": 6.3}, "range_in_decades": 0.2, "H's_rate_over_D's": 1.7}}}, {"hop": "H₂ moves to another place", "saddles_on_the_way": 1, "H_moves_Å": [5.71, 4.44], "film's_change": {"furthest_move": "Zn by 0.67 Å", "move_over_0.5_Å": "1 Zn", "bonds_broken": "1 Zn–O", "bonds_made": "1 Zn–O"}, "saddle": {"its_unstable_mode_moves_most": "H", "hydrogen": [{"nearest_O_Å": 1.745, "its_metals": "Zn at 2.18 Å (4 O)", "other_H_Å": 0.745, "Bader_charge_e": 0.09}, {"nearest_O_Å": 1.99, "its_metals": "Ga at 2.18 Å (5 O), In at 2.31 Å (6 O)", "other_H_Å": 0.745, "Bader_charge_e": -0.12}], "atoms_within_3.5_Å_of_the_moving_H_xyz": "H 0.00 0.00 0.00; H 0.26 0.62 -0.31; O -1.28 -1.29 0.80; Ga -0.39 -1.95 -0.91; O 1.42 -1.50 -0.80; In -1.23 0.80 1.79; O -1.57 1.82 -0.03; O 1.44 1.84 -0.73; Zn 2.39 0.20 -0.53; O 0.83 0.13 2.39; O -1.60 -1.00 -2.04; In -2.27 0.91 -1.76; In -0.07 3.21 -0.87; In -0.07 -1.75 2.91; Ga -3.14 -1.37 0.58", "imaginary_wavenumber_cm⁻¹": 231}, "end": {"hydrogen_is": "H₂", "hydrogen": [{"nearest_O_Å": 2.208, "other_H_Å": 0.747, "Bader_charge_e": 0.01}, {"nearest_O_Å": 2.25, "other_H_Å": 0.747, "Bader_charge_e": -0.03}]}, "end_over_the_start_eV": {"r²SCAN": 0.5, "HSE06": 0.53, "DD-PBE0": 0.52, "HISS": 0.49, "HSE06, relaxed": 0.53}, "barrier_eV": {"r²SCAN": 1.48, "HSE06": 1.5, "DD-PBE0": 1.48, "HISS": 1.49, "HSE06, relaxed": 1.5}, "barrier's_range_across_methods": {"eV": 0.01, "percent_of_their_mean": 1}, "zero-point_change_eV": 0.11, "rates": {"100 °C": {"prefactor_THz": 0.03, "log10_of_the_rate_per_second": {"r²SCAN": -9.6, "HSE06": -9.7, "DD-PBE0": -9.6, "HISS": -9.6, "HSE06, relaxed": -9.8}, "range_in_decades": 0.2, "H's_rate_over_D's": 0.8}, "250 °C": {"prefactor_THz": 0.051, "log10_of_the_rate_per_second": {"r²SCAN": -3.6, "HSE06": -3.7, "DD-PBE0": -3.6, "HISS": -3.6, "HSE06, relaxed": -3.7}, "range_in_decades": 0.1, "H's_rate_over_D's": 1.0}, "400 °C": {"prefactor_THz": 0.065, "log10_of_the_rate_per_second": {"r²SCAN": -0.3, "HSE06": -0.4, "DD-PBE0": -0.3, "HISS": -0.3, "HSE06, relaxed": -0.4}, "range_in_decades": 0.1, "H's_rate_over_D's": 1.1}}}]}], "note_on_the_runs": "A run of rough relaxations has up to four, with the time of all and the steps of the longest.", "run_times": ["rough r²SCAN relaxations of a search, in our DFT code, 9 runs (170 atoms): 139 to 729 s each on 8 vCPUs (AMD EPYC).", "rough r²SCAN bands, with their saddles and descents, in our DFT code, 35 runs (170 atoms): 119 to 3,092 s each on 8 vCPUs (AMD EPYC, Intel Xeon).", "r²SCAN saddle search and single point, in our DFT code, 3 runs (170 atoms): 329 to 384 s each on 8 vCPUs (AMD EPYC).", "single points in HSE06, DD-PBE0, HISS, with the search for lower states, in our DFT code, 6 runs (170 atoms): 42 to 54 s each on one H200.", "HSE06 saddle search and single point, in our DFT code, 3 runs (170 atoms): 30 to 32 s each on one H200.", "r²SCAN relaxation and single point, in our DFT code, 3 runs (170 atoms): 264 to 297 s each on 8 vCPUs (AMD EPYC).", "HSE06 relaxation and single point, in our DFT code, 3 runs (170 atoms): 26 to 34 s each on one H200.", "the whole cell's rough r²SCAN force constants, by finite differences, in our DFT code, 4 runs (170 atoms): 180 to 212 s each on one H200."]}